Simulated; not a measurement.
{"material": "P2₁/c TlAsS₂(001) on F-43m AlAs(110)", "family": "junctions of semiconductors and insulators", "design": {"substrate": "AlAs", "film": "TlAsS2", "fit": 1}, "method": "One abrupt interface between two stoichiometric slabs in vacuum, at 0 K, with the film strained to the substrate. Indices are on the axes of each space group's standard setting. Each crystal was relaxed beforehand in r²SCAN+rVV10 in VASP. The learned potential PET-MAD ranked its faces and endings, and with D3 chose the arrangement, and but for magnetic metals and some other magnets set the film's thinning and inner displacements and each slab's far face, which DFT holds as they are. r²SCAN+rVV10 in our DFT code (PAW, 480 eV, dipole correction) relaxed up to 6 Å on each side of the interface, and the same atoms of each slab alone, for up to three pairs of endings. The values are those of the pair with the highest work of separation less the cost of its two cuts, which is the potential's less what the bare slabs gain in DFT. Band edges are those of the unstrained bulk crystals in HSE06, plus any spin–orbit shift from r²SCAN in VASP, lined up by the atoms' potentials in each slab's middle, and followed to the interface along any field there.", "check_against_measurements": {"summary": "The valence offsets were compared with published measurements on 103 pairs, whatever face was measured, and the conduction offsets on 40, many of them derived from measured gaps. They were 0.91 and 0.93 eV off (root mean square). Half of the valence offsets were within 0.38 eV, but 19 missed by over 1 eV, and the worst by 3.9 eV. Sorted afterwards, those with a face that is said to be made neutral by a partly filled plane, or with a warning of a field, did no better than predicting no change, and those with a gap of over 6 eV were about 1.2 eV off. The work and the dipole are unchecked. About a fifth of the library was added after this comparison: most of its magnets, ordered alloys and semimetals, every crystal of over 24 atoms, and those with Pr, Nd or a noble gas.", "properties": {"valence offset": {"bar": "missed, with a mean error in a change of 0.92 eV, against a bar of 0.35 and 1.76 for predicting no change", "least_change_taken_as_resolved": "0.95 eV"}, "conduction offset": {"bar": "missed, with a mean error in a change of 0.70 eV, against a bar of 0.35 and 1.42 for predicting no change", "least_change_taken_as_resolved": "0.95 eV"}}}, "known_limit": "Our DFT code often warns that a k-mesh, which is shifted off Γ, lacks the crystal's symmetry. For 107 bulk crystals with that warning, the HSE06 gaps were within 0.1 eV of VASP's. Its effect on the slabs is untested.", "warnings": ["Only those faces of TlAsS₂ that have small cells were tried, so it may have one of lower energy.", "Nothing tests how far the two crystals would react in time, or whether this interface could be grown. Other faces, endings or oxygen contents can give very different values."], "caution": "Some of these results are doubtful; see the notes after them.", "substrate": {"formula": "AlAs", "space_group": "F-43m", "lattice_lengths_A": [5.667, 5.667, 5.667], "face": "(110)", "cells_in_the_ending": 1, "outer_planes_before_relaxing": "AlAs, AlAs at 2.0 Å", "on_the_relaxed_bare_face": "each element's outermost atom lies at a depth of 0.0 Å for As and 0.7 Å for Al", "hse06_gap_eV": 1.98, "r2scan_rvv10_gap_without_spin_orbit_coupling_eV": 1.76, "spin_orbit_coupling_included": true, "bare_ionisation_energy_eV": 5.74, "bare_electron_affinity_eV": 3.76}, "film": {"formula": "TlAsS2", "space_group": "P2_1/c", "lattice_lengths_A": [6.108, 11.357, 12.302], "face": "(001)", "cells_in_the_ending": 1, "outer_planes_before_relaxing": "Tl, TlS at 0.7 Å, AsS at 1.1 Å, S₂ at 1.5 Å", "on_the_relaxed_bare_face": "each element's outermost atom lies at a depth of 0.0 Å for Tl, 0.8 Å for S and 0.9 Å for As", "note": "The lattice lengths are the unstrained crystal's, and the bare levels the strained film's.", "hse06_gap_eV": 2.16, "r2scan_rvv10_gap_without_spin_orbit_coupling_eV": 1.78, "spin_orbit_coupling_included": true, "bare_ionisation_energy_eV": 5.22, "bare_electron_affinity_eV": 3.06}, "fit": "2 cells of TlAsS₂(001) on 6 of AlAs(110), with [010] along [001], in 136.3 Å² and 236 atoms; the film is strained by −0.2% and −1.6% in the plane and +1.2% along its normal", "values": {"valence_offset_eV": -0.31, "conduction_offset_eV": -0.14, "work_of_separation_J_per_m2": 0.34, "shortest_distance_across_A": 2.33, "interface_dipole_eV": -0.84, "alignment": "between types I and II, as the two conduction edges are nearly level"}, "standard_errors": {}, "definitions": {"valence_offset_eV": "The film's valence edge less the substrate's.", "conduction_offset_eV": "The film's conduction edge less the substrate's.", "work_of_separation_J_per_m2": "The energy to part the interface into two relaxed slabs, with the film still strained.", "shortest_distance_across_A": "The shortest distance between an atom of the substrate and one of the film.", "interface_dipole_eV": "How far joining raises the film's levels against the substrate's, from where a common vacuum level puts them."}, "search": ["the learned potential PET-MAD, with D3's dispersion, relaxed 32 placings, and has a work of separation of 0.32 J/m² for this one", "AlAs ends, before relaxing and in one cell of its face, in AlAs, AlAs at 2.0 Å", "TlAsS₂ ends, before relaxing and in one cell of its face, in Tl, TlS at 0.7 Å, AsS at 1.1 Å, S₂ at 1.5 Å"], "other_endings": [], "bonding": "shortest distance across 2.33 Å (S–Al, the film's atom first); contacts within 1.17 times their covalent radii and 0.7 Å of both atoms' shortest: S–Al 0.7 per nm² at 2.33 Å, Tl–As 1.5 per nm² at 3.03–3.05 Å", "structure": {"cell_A": [[0.0, 11.334, 0.0], [-12.022, 0.0, 0.0], [0.0, 0.0, 56.0]], "symbols": "Al As Al As Al As Al As Al As Al As Al As Al As Al As Al As Al As Al As Al As Al As Al As Al As Al As Al As Al As Al As Al As Al As Al As Al As Al As Al As Al As Al As Al As Al As Al As Al As Al As Al As Al As Al As Al As Al As Al As Al As Al As Al As Al As Al As Al As Al As Al As Al As Al As Al As Al As Al As Al As Al As Tl Tl S As S S S As As S S S As S Tl Tl Tl Tl S As S S S As As S S S As S Tl Tl Tl Tl S As S S S As As S S S As S Tl Tl Tl Tl S As S S S As As S S S As S Tl Tl Tl Tl S As S S S As As S S S As S Tl Tl Tl Tl S As S S S As As S S S As S Tl Tl Tl Tl S As S S S As As S S S As S Tl Tl Tl Tl S As S S S As As S S S As S Tl Tl", "substrate_atoms": 108, "positions_from_the_learned_potential_A": [[-8.02, 10.91, 8.0], [-6.01, 4.08, 7.32], [-6.01, 2.85, 9.44], [-8.02, 1.43, 9.55], [-8.01, 11.32, 11.55], [-6.01, 4.22, 11.52], [-6.01, 2.83, 13.54], [-8.01, 1.42, 13.54], [-8.01, 0.0, 15.54], [-6.01, 4.25, 15.54], [-6.01, 2.83, 17.55], [-8.01, 1.42, 17.55], [-8.02, 11.3, 19.52], [-6.02, 4.24, 19.55], [-6.02, 2.82, 21.57], [-8.02, 1.39, 21.53], [-8.02, 10.92, 23.16], [-6.03, 4.16, 23.61], [-8.02, 5.24, 8.0], [-6.01, 9.75, 7.32], [-6.01, 8.52, 9.44], [-8.02, 7.09, 9.55], [-8.01, 5.65, 11.55], [-6.01, 9.89, 11.52], [-6.01, 8.5, 13.54], [-8.01, 7.08, 13.54], [-8.01, 5.67, 15.54], [-6.01, 9.92, 15.54], [-6.01, 8.5, 17.55], [-8.01, 7.08, 17.55], [-8.02, 5.67, 19.53], [-6.01, 9.9, 19.56], [-6.0, 8.53, 21.63], [-8.03, 7.15, 21.52], [-8.05, 5.3, 23.05], [-5.98, 9.74, 23.77], [-4.01, 10.91, 8.0], [-2.01, 4.08, 7.32], [-2.0, 2.85, 9.44], [-4.01, 1.43, 9.55], [-4.01, 11.32, 11.55], [-2.0, 4.22, 11.52], [-2.0, 2.83, 13.54], [-4.01, 1.42, 13.54], [-4.01, 0.0, 15.54], [-2.0, 4.25, 15.54], [-2.0, 2.83, 17.55], [-4.01, 1.42, 17.55], [-4.0, 11.32, 19.52], [-2.0, 4.24, 19.56], [-2.0, 2.89, 21.63], [-3.99, 1.44, 21.52], [-4.01, 10.91, 23.04], [-2.02, 4.08, 23.75], [-4.01, 5.24, 8.0], [-2.01, 9.75, 7.32], [-2.0, 8.52, 9.44], [-4.01, 7.09, 9.55], [-4.01, 5.65, 11.55], [-2.0, 9.89, 11.52], [-2.0, 8.5, 13.54], [-4.01, 7.08, 13.54], [-4.01, 5.67, 15.54], [-2.0, 9.92, 15.54], [-2.0, 8.5, 17.55], [-4.01, 7.08, 17.55], [-4.01, 5.66, 19.52], [-2.0, 9.9, 19.56], [-1.97, 8.5, 21.6], [-4.0, 7.11, 21.52], [-3.98, 5.29, 23.09], [-2.01, 9.73, 23.72], [-0.0, 10.91, 8.0], [-10.02, 4.08, 7.32], [-10.02, 2.85, 9.44], [-0.0, 1.43, 9.55], [-12.02, 11.32, 11.55], [-10.02, 4.22, 11.52], [-10.02, 2.83, 13.54], [0.0, 1.42, 13.54], [0.0, 0.0, 15.54], [-10.02, 4.25, 15.54], [-10.02, 2.83, 17.55], [-12.02, 1.42, 17.55], [-0.01, 11.32, 19.52], [-10.02, 4.24, 19.54], [-10.02, 2.81, 21.55], [-0.02, 1.42, 21.52], [-12.02, 10.9, 23.06], [-10.02, 4.1, 23.57], [-0.0, 5.24, 8.0], [-10.02, 9.75, 7.32], [-10.02, 8.52, 9.44], [-0.0, 7.09, 9.55], [-12.02, 5.65, 11.55], [-10.02, 9.89, 11.52], [-10.02, 8.5, 13.54], [0.0, 7.08, 13.54], [0.0, 5.67, 15.54], [-10.02, 9.92, 15.54], [-10.02, 8.5, 17.55], [-12.02, 7.08, 17.55], [-12.02, 5.68, 19.57], [-10.03, 9.89, 19.58], [-10.07, 8.52, 21.65], [-0.01, 7.05, 21.62], [-0.01, 5.52, 23.57], [-10.03, 9.74, 23.8], [-3.06, 7.1, 48.68], [-11.9, 10.19, 48.27], [-12.0, 7.2, 47.88], [-0.98, 4.08, 47.7], [-3.15, 4.4, 47.62], [-0.87, 1.82, 47.31], [-2.91, 10.36, 47.27], [-3.13, 1.36, 47.09], [-0.2, 7.0, 45.71], [-0.4, 4.69, 45.52], [-2.45, 7.49, 45.47], [-0.16, 10.17, 45.25], [-2.32, 9.79, 45.11], [-3.38, 1.49, 44.92], [-3.44, 4.43, 44.59], [-0.26, 1.61, 44.04], [-10.71, 8.8, 42.75], [-1.41, 5.88, 42.16], [-1.58, 8.8, 41.88], [-2.66, 0.57, 41.74], [-10.82, 0.21, 41.55], [-2.49, 2.85, 41.38], [-10.44, 5.7, 41.15], [-10.71, 3.38, 41.0], [-1.73, 9.05, 39.71], [-2.0, 0.02, 39.57], [-3.94, 8.53, 39.34], [-1.62, 5.88, 39.16], [-3.78, 6.24, 38.98], [-10.86, 3.15, 38.83], [-11.04, 0.22, 38.55], [-1.73, 3.13, 37.96], [-0.18, 7.39, 36.72], [-2.89, 10.3, 36.13], [-3.07, 7.38, 35.85], [-10.16, 4.28, 35.71], [-0.3, 4.64, 35.52], [-9.99, 2.0, 35.35], [-11.93, 10.49, 35.12], [-0.18, 1.47, 34.97], [-3.22, 7.14, 33.68], [-3.49, 4.83, 33.54], [-11.44, 7.66, 33.3], [-3.11, 10.31, 33.13], [-11.28, 9.95, 32.94], [-0.33, 1.71, 32.8], [-0.52, 4.64, 32.52], [-3.22, 1.72, 31.93], [-1.7, 9.0, 30.59], [-10.33, 6.27, 30.37], [-10.58, 9.07, 29.68], [-11.59, 0.79, 29.58], [-1.74, 0.52, 29.46], [-11.37, 3.11, 29.47], [-0.99, 6.08, 28.94], [-1.55, 3.84, 29.12], [-10.93, 9.26, 27.52], [-11.01, 0.24, 27.36], [-1.21, 8.93, 27.4], [-11.55, 6.43, 25.65], [-1.46, 6.75, 26.74], [-1.92, 3.57, 27.01], [-2.05, 0.61, 26.44], [-10.92, 3.36, 26.33], [-9.08, 7.1, 48.68], [-5.89, 10.19, 48.27], [-5.98, 7.2, 47.88], [-6.99, 4.08, 47.7], [-9.16, 4.4, 47.62], [-6.88, 1.82, 47.31], [-8.92, 10.36, 47.27], [-9.14, 1.36, 47.09], [-6.21, 7.0, 45.71], [-6.42, 4.69, 45.52], [-8.46, 7.49, 45.47], [-6.17, 10.17, 45.25], [-8.33, 9.79, 45.11], [-9.39, 1.49, 44.92], [-9.45, 4.43, 44.59], [-6.28, 1.61, 44.04], [-4.7, 8.8, 42.75], [-7.42, 5.88, 42.16], [-7.59, 8.8, 41.88], [-8.67, 0.57, 41.74], [-4.81, 0.21, 41.55], [-8.51, 2.85, 41.38], [-4.43, 5.7, 41.15], [-4.7, 3.38, 41.0], [-7.74, 9.05, 39.71], [-8.01, 0.02, 39.57], [-9.95, 8.53, 39.34], [-7.63, 5.88, 39.16], [-9.79, 6.24, 38.98], [-4.85, 3.15, 38.83], [-5.03, 0.22, 38.55], [-7.74, 3.13, 37.96], [-6.2, 7.39, 36.72], [-8.9, 10.3, 36.13], [-9.08, 7.38, 35.85], [-4.15, 4.28, 35.71], [-6.31, 4.64, 35.52], [-3.98, 2.0, 35.35], [-5.92, 10.49, 35.12], [-6.19, 1.47, 34.97], [-9.23, 7.14, 33.68], [-9.51, 4.83, 33.54], [-5.43, 7.66, 33.3], [-9.12, 10.31, 33.13], [-5.27, 9.95, 32.94], [-6.34, 1.71, 32.8], [-6.53, 4.64, 32.52], [-9.23, 1.72, 31.93], [-7.64, 8.88, 30.58], [-4.33, 5.98, 29.82], [-4.58, 8.88, 29.65], [-5.63, 0.62, 29.54], [-7.8, 0.28, 29.37], [-5.5, 2.92, 29.37], [-7.47, 5.77, 29.08], [-7.73, 3.45, 28.97], [-4.88, 9.07, 27.47], [-5.04, 0.07, 27.36], [-7.14, 8.62, 27.35], [-4.83, 6.03, 26.82], [-7.0, 6.37, 26.86], [-7.89, 3.27, 26.8], [-7.99, 0.35, 26.38], [-4.83, 3.11, 26.21]], "relaxed_positions_A": [[-8.02, 10.91, 8.0], [-6.01, 4.08, 7.32], [-6.01, 2.85, 9.44], [-8.02, 1.43, 9.55], [-8.01, 11.32, 11.55], [-6.01, 4.22, 11.52], [-6.01, 2.83, 13.54], [-8.01, 1.42, 13.54], [-8.01, 0.0, 15.54], [-6.01, 4.25, 15.54], [-6.01, 2.83, 17.55], [-8.01, 1.42, 17.55], [-8.02, 11.31, 19.53], [-6.02, 4.24, 19.55], [-6.03, 2.82, 21.57], [-8.02, 1.39, 21.54], [-8.02, 10.94, 23.2], [-6.04, 4.16, 23.61], [-8.02, 5.24, 8.0], [-6.01, 9.75, 7.32], [-6.01, 8.52, 9.44], [-8.02, 7.09, 9.55], [-8.01, 5.65, 11.55], [-6.01, 9.89, 11.52], [-6.01, 8.5, 13.54], [-8.01, 7.08, 13.54], [-8.01, 5.67, 15.54], [-6.01, 9.92, 15.54], [-6.01, 8.5, 17.55], [-8.01, 7.08, 17.55], [-8.02, 5.67, 19.53], [-6.0, 9.9, 19.56], [-6.0, 8.54, 21.64], [-8.03, 7.16, 21.52], [-8.04, 5.33, 23.07], [-5.98, 9.75, 23.79], [-4.01, 10.91, 8.0], [-2.01, 4.08, 7.32], [-2.0, 2.85, 9.44], [-4.01, 1.43, 9.55], [-4.01, 11.32, 11.55], [-2.0, 4.22, 11.52], [-2.0, 2.83, 13.54], [-4.01, 1.42, 13.54], [-4.01, 0.0, 15.54], [-2.0, 4.25, 15.54], [-2.0, 2.83, 17.55], [-4.01, 1.42, 17.55], [-4.0, 11.33, 19.53], [-2.0, 4.24, 19.56], [-2.0, 2.89, 21.64], [-3.99, 1.44, 21.54], [-4.0, 10.91, 23.07], [-2.02, 4.09, 23.77], [-4.01, 5.24, 8.0], [-2.01, 9.75, 7.32], [-2.0, 8.52, 9.44], [-4.01, 7.09, 9.55], [-4.01, 5.65, 11.55], [-2.0, 9.89, 11.52], [-2.0, 8.5, 13.54], [-4.01, 7.08, 13.54], [-4.01, 5.67, 15.54], [-2.0, 9.92, 15.54], [-2.0, 8.5, 17.55], [-4.01, 7.08, 17.55], [-4.01, 5.66, 19.54], [-2.0, 9.9, 19.56], [-1.97, 8.5, 21.61], [-4.0, 7.11, 21.54], [-3.98, 5.32, 23.15], [-2.01, 9.73, 23.74], [-0.0, 10.91, 8.0], [-10.02, 4.08, 7.32], [-10.02, 2.85, 9.44], [-0.0, 1.43, 9.55], [-12.02, 11.32, 11.55], [-10.02, 4.22, 11.52], [-10.02, 2.83, 13.54], [0.0, 1.42, 13.54], [0.0, 0.0, 15.54], [-10.02, 4.25, 15.54], [-10.02, 2.83, 17.55], [-12.02, 1.42, 17.55], [-0.01, 11.33, 19.53], [-10.02, 4.24, 19.54], [-10.01, 2.82, 21.55], [-0.02, 1.43, 21.54], [-12.02, 10.91, 23.09], [-10.01, 4.11, 23.57], [-0.0, 5.24, 8.0], [-10.02, 9.75, 7.32], [-10.02, 8.52, 9.44], [-0.0, 7.09, 9.55], [-12.02, 5.65, 11.55], [-10.02, 9.89, 11.52], [-10.02, 8.5, 13.54], [0.0, 7.08, 13.54], [0.0, 5.67, 15.54], [-10.02, 9.92, 15.54], [-10.02, 8.5, 17.55], [-12.02, 7.08, 17.55], [-12.02, 5.68, 19.57], [-10.03, 9.89, 19.57], [-10.07, 8.52, 21.65], [-0.01, 7.05, 21.62], [-0.01, 5.52, 23.57], [-10.04, 9.74, 23.8], [-3.07, 7.2, 48.63], [-11.9, 10.3, 48.21], [-12.0, 7.3, 47.82], [-0.98, 4.18, 47.65], [-3.15, 4.51, 47.57], [-0.87, 1.93, 47.25], [-2.91, 10.47, 47.22], [-3.13, 1.47, 47.04], [-0.2, 7.1, 45.66], [-0.41, 4.79, 45.46], [-2.45, 7.6, 45.42], [-0.16, 10.28, 45.19], [-2.32, 9.9, 45.05], [-3.38, 1.6, 44.87], [-3.44, 4.53, 44.54], [-0.27, 1.71, 43.99], [-10.71, 8.91, 42.7], [-1.41, 5.99, 42.1], [-1.58, 8.91, 41.83], [-2.66, 0.67, 41.68], [-10.83, 0.32, 41.49], [-2.5, 2.96, 41.32], [-10.44, 5.8, 41.09], [-10.72, 3.49, 40.95], [-1.73, 9.15, 39.66], [-2.0, 0.13, 39.51], [-3.94, 8.63, 39.28], [-1.62, 5.99, 39.11], [-3.78, 6.35, 38.92], [-10.86, 3.25, 38.78], [-11.05, 0.33, 38.49], [-1.73, 3.23, 37.91], [-0.19, 7.49, 36.67], [-2.89, 10.41, 36.07], [-3.07, 7.49, 35.79], [-10.16, 4.39, 35.65], [-0.3, 4.74, 35.46], [-9.99, 2.1, 35.29], [-11.93, 10.6, 35.06], [-0.18, 1.58, 34.92], [-3.22, 7.24, 33.63], [-3.5, 4.93, 33.48], [-11.44, 7.77, 33.25], [-3.11, 10.41, 33.08], [-11.28, 10.05, 32.89], [-0.33, 1.81, 32.75], [-0.52, 4.74, 32.47], [-3.22, 1.82, 31.87], [-1.67, 9.01, 30.6], [-10.28, 6.23, 30.35], [-10.57, 9.04, 29.7], [-11.59, 0.79, 29.58], [-1.74, 0.52, 29.45], [-11.33, 3.09, 29.44], [-0.96, 6.1, 28.96], [-1.53, 3.84, 29.15], [-10.91, 9.24, 27.54], [-11.02, 0.23, 27.36], [-1.19, 8.91, 27.38], [-11.51, 6.39, 25.67], [-1.43, 6.71, 26.74], [-1.97, 3.59, 27.05], [-2.08, 0.65, 26.47], [-10.97, 3.3, 26.32], [-9.08, 7.2, 48.63], [-5.89, 10.3, 48.21], [-5.98, 7.3, 47.82], [-6.99, 4.18, 47.65], [-9.17, 4.51, 47.57], [-6.88, 1.93, 47.25], [-8.92, 10.47, 47.22], [-9.14, 1.47, 47.04], [-6.21, 7.1, 45.66], [-6.42, 4.79, 45.46], [-8.47, 7.6, 45.42], [-6.17, 10.28, 45.19], [-8.33, 9.9, 45.05], [-9.39, 1.6, 44.87], [-9.45, 4.53, 44.54], [-6.28, 1.71, 43.99], [-4.7, 8.91, 42.7], [-7.42, 5.99, 42.1], [-7.59, 8.91, 41.83], [-8.67, 0.67, 41.68], [-4.81, 0.32, 41.49], [-8.51, 2.96, 41.32], [-4.43, 5.8, 41.09], [-4.7, 3.49, 40.95], [-7.74, 9.15, 39.66], [-8.01, 0.13, 39.51], [-9.95, 8.63, 39.28], [-7.63, 5.99, 39.11], [-9.79, 6.35, 38.92], [-4.85, 3.25, 38.78], [-5.03, 0.33, 38.49], [-7.74, 3.23, 37.91], [-6.2, 7.49, 36.67], [-8.91, 10.41, 36.07], [-9.08, 7.49, 35.79], [-4.15, 4.39, 35.65], [-6.31, 4.74, 35.46], [-3.98, 2.1, 35.29], [-5.92, 10.6, 35.06], [-6.19, 1.58, 34.92], [-9.23, 7.24, 33.63], [-9.51, 4.93, 33.48], [-5.43, 7.77, 33.25], [-9.13, 10.41, 33.08], [-5.27, 10.05, 32.89], [-6.34, 1.81, 32.75], [-6.53, 4.74, 32.47], [-9.23, 1.82, 31.87], [-7.64, 8.91, 30.58], [-4.3, 5.96, 29.77], [-4.56, 8.84, 29.67], [-5.66, 0.63, 29.55], [-7.83, 0.3, 29.35], [-5.5, 2.92, 29.33], [-7.45, 5.77, 29.03], [-7.75, 3.45, 28.95], [-4.85, 9.06, 27.5], [-5.05, 0.06, 27.38], [-7.12, 8.62, 27.35], [-4.82, 6.04, 26.77], [-6.99, 6.37, 26.81], [-7.93, 3.28, 26.78], [-8.02, 0.36, 26.38], [-4.85, 3.08, 26.21]], "largest_force_eV_per_A": 0.039}, "notes_on_the_results": {"warnings": ["The joined cell has rearranged, moving an atom of S in TlAsS₂ by 1.7 Å, and another search could end elsewhere."]}, "run_times": ["structure search with the learned potential PET-MAD and D3 (236 atoms): 455 s on 16 vCPUs (AMD EPYC).", "r²SCAN+rVV10 potentials and edges of a bulk crystal in our DFT code, 2 runs (2 to 32 atoms): 4 to 12 s each on 16 vCPUs (AMD EPYC).", "HSE06 band edges of a bulk crystal in our DFT code (2 atoms): 6 s on 16 vCPUs (AMD EPYC).", "HSE06 band edges of a bulk crystal in our DFT code (32 atoms): 22 s on 60 vCPUs (AMD EPYC).", "r²SCAN+rVV10 relaxation of a slab in our DFT code, 3 runs (108 to 236 atoms): 125 to 742 s each on 16 vCPUs (Intel Xeon).", "r²SCAN+rVV10 single point of a slab in our DFT code, 3 runs (108 to 236 atoms): 74 to 495 s each on 16 vCPUs (Intel Xeon)."]}